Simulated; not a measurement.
{"series": "Diffusion of Au along grain boundaries of Rh (fcc)", "what_changes": "the boundary", "about": "These values are gathered from the members' own records, and the series may have further members that aren't given here. A pair of members is compared in the methods that have both. The methods disagree on it if two put it in opposite orders, each by more than any stated margin, and it's otherwise too close to tell if one is within that margin. Signs are counted likewise. A percentage is null where the mean size is within the margin. Agreement between methods doesn't show that they're right.", "quantities": [{"quantity": "activation energy in the easiest direction, in eV", "methods_and_checks": ["r²SCAN forms and saddles in the DFT code, from a learned potential's search, with the other methods as single points on those structures, scaled to their own lattices. They're at 0 K, with one defect in a small periodic cell. Each activation energy counts from the lowest state in its own cell, so a boundary that binds the mover can have a higher one than the crystal and still carry more. H, B, C, N and O were made to travel only as interstitials. This sort missed its lab check, of activation energies in metals. Differences between guests in one metal were off by 0.41 eV, or 148% of their measured size. Differences between metals' self-diffusion were off by 0.50 eV, or 54% of their measured size. Most guests' measurements are of the triple product, which includes segregation, and were compared with the route's top over the guest in the perfect crystal. The median of three of our higher-energy boundaries stood for a polycrystal. Each was taken in its easiest direction, though a real polycrystal needs the harder ones too."], "members": [{"member": "Σ11 (113)[1-10] symmetric tilt boundary", "r²SCAN": 2.48, "PBEsol": 2.71, "RPBE": 2.29}, {"member": "Σ5 (210)[001] symmetric tilt boundary", "r²SCAN": 2.58, "PBEsol": 2.73, "RPBE": 2.34}, {"member": "Σ5 (310)[001] symmetric tilt boundary", "note": "For Au as an interstitial, or on a site beside an interstitial Rh atom, at the boundary: its highest hop along [001] moves 7 atoms at once, by 9.3 Å in all, in a cell only 9.7 Å wide, so its barrier may depend on that width.", "r²SCAN": 1.97, "PBEsol": 2.01, "RPBE": 1.78}], "agreement": {"margin": 0.05, "all methods": {"on_each_member's_sign": {"agree": 3, "disagree": 0}, "on_each_pair's_order": {"agree": 2, "disagree": 0, "too_close_to_tell": 1}}, "PBEsol against r²SCAN": {"on_each_member's_sign": {"agree": 3, "disagree": 0}, "on_each_pair's_order": {"agree": 2, "disagree": 0, "too_close_to_tell": 1}, "mean_difference": 0.14, "mean_absolute_difference_as_percent_of_the_mean_size": 6.0, "mean_absolute_difference_in_changes_between_members_as_percent_of_their_mean_size": 31.1}, "RPBE against r²SCAN": {"on_each_member's_sign": {"agree": 3, "disagree": 0}, "on_each_pair's_order": {"agree": 2, "disagree": 0, "too_close_to_tell": 1}, "mean_difference": -0.207, "mean_absolute_difference_as_percent_of_the_mean_size": 8.8, "mean_absolute_difference_in_changes_between_members_as_percent_of_their_mean_size": 8.2}}}, {"quantity": "segregation energy of the lowest state, in eV (negative where it's bound)", "methods_and_checks": ["r²SCAN forms and saddles in the DFT code, from a learned potential's search, with the other methods as single points on those structures, scaled to their own lattices. They're at 0 K, with one defect in a small periodic cell. Each activation energy counts from the lowest state in its own cell, so a boundary that binds the mover can have a higher one than the crystal and still carry more. H, B, C, N and O were made to travel only as interstitials. This sort missed its lab check, of activation energies in metals. Differences between guests in one metal were off by 0.41 eV, or 148% of their measured size. Differences between metals' self-diffusion were off by 0.50 eV, or 54% of their measured size. Most guests' measurements are of the triple product, which includes segregation, and were compared with the route's top over the guest in the perfect crystal. The median of three of our higher-energy boundaries stood for a polycrystal. Each was taken in its easiest direction, though a real polycrystal needs the harder ones too."], "members": [{"member": "Σ11 (113)[1-10] symmetric tilt boundary", "r²SCAN": -0.33, "PBEsol": -0.32, "RPBE": -0.3}, {"member": "Σ5 (210)[001] symmetric tilt boundary", "r²SCAN": -0.78, "PBEsol": -0.76, "RPBE": -0.72}, {"member": "Σ5 (310)[001] symmetric tilt boundary", "note": "For Au as an interstitial, or on a site beside an interstitial Rh atom, at the boundary: its highest hop along [001] moves 7 atoms at once, by 9.3 Å in all, in a cell only 9.7 Å wide, so its barrier may depend on that width.", "r²SCAN": -0.64, "PBEsol": -0.64, "RPBE": -0.59}], "agreement": {"margin": 0.05, "all methods": {"on_each_member's_sign": {"agree": 3, "disagree": 0}, "on_each_pair's_order": {"agree": 3, "disagree": 0}}, "PBEsol against r²SCAN": {"on_each_member's_sign": {"agree": 3, "disagree": 0}, "on_each_pair's_order": {"agree": 3, "disagree": 0}, "mean_difference": 0.01, "mean_absolute_difference_as_percent_of_the_mean_size": 1.7, "mean_absolute_difference_in_changes_between_members_as_percent_of_their_mean_size": 4.4}, "RPBE against r²SCAN": {"on_each_member's_sign": {"agree": 3, "disagree": 0}, "on_each_pair's_order": {"agree": 3, "disagree": 0}, "mean_difference": 0.0467, "mean_absolute_difference_as_percent_of_the_mean_size": 8.0, "mean_absolute_difference_in_changes_between_members_as_percent_of_their_mean_size": 6.7}}}, {"quantity": "activation energy in the easiest direction less the perfect crystal's, in eV", "methods_and_checks": ["r²SCAN forms and saddles in the DFT code, from a learned potential's search, with the other methods as single points on those structures, scaled to their own lattices. They're at 0 K, with one defect in a small periodic cell. Each activation energy counts from the lowest state in its own cell, so a boundary that binds the mover can have a higher one than the crystal and still carry more. H, B, C, N and O were made to travel only as interstitials. This sort missed its lab check, of activation energies in metals. Differences between guests in one metal were off by 0.41 eV, or 148% of their measured size. Differences between metals' self-diffusion were off by 0.50 eV, or 54% of their measured size. Most guests' measurements are of the triple product, which includes segregation, and were compared with the route's top over the guest in the perfect crystal. The median of three of our higher-energy boundaries stood for a polycrystal. Each was taken in its easiest direction, though a real polycrystal needs the harder ones too."], "members": [{"member": "Σ11 (113)[1-10] symmetric tilt boundary", "r²SCAN": -0.96, "PBEsol": -1.1, "RPBE": -0.91}, {"member": "Σ5 (210)[001] symmetric tilt boundary", "r²SCAN": -0.86, "PBEsol": -1.07, "RPBE": -0.85}, {"member": "Σ5 (310)[001] symmetric tilt boundary", "note": "For Au as an interstitial, or on a site beside an interstitial Rh atom, at the boundary: its highest hop along [001] moves 7 atoms at once, by 9.3 Å in all, in a cell only 9.7 Å wide, so its barrier may depend on that width.", "r²SCAN": -1.47, "PBEsol": -1.8, "RPBE": -1.42}], "agreement": {"margin": 0.05, "all methods": {"on_each_member's_sign": {"agree": 3, "disagree": 0}, "on_each_pair's_order": {"agree": 2, "disagree": 0, "too_close_to_tell": 1}}, "PBEsol against r²SCAN": {"on_each_member's_sign": {"agree": 3, "disagree": 0}, "on_each_pair's_order": {"agree": 2, "disagree": 0, "too_close_to_tell": 1}, "mean_difference": -0.227, "mean_absolute_difference_as_percent_of_the_mean_size": 20.7, "mean_absolute_difference_in_changes_between_members_as_percent_of_their_mean_size": 31.1}, "RPBE against r²SCAN": {"on_each_member's_sign": {"agree": 3, "disagree": 0}, "on_each_pair's_order": {"agree": 3, "disagree": 0}, "mean_difference": 0.0367, "mean_absolute_difference_as_percent_of_the_mean_size": 3.3, "mean_absolute_difference_in_changes_between_members_as_percent_of_their_mean_size": 6.6}}}, {"quantity": "activation energy of that mover's dilute flux in the easiest direction less the perfect crystal's, in eV (with the segregation energy counted)", "methods_and_checks": ["r²SCAN forms and saddles in the DFT code, from a learned potential's search, with the other methods as single points on those structures, scaled to their own lattices. They're at 0 K, with one defect in a small periodic cell. Each activation energy counts from the lowest state in its own cell, so a boundary that binds the mover can have a higher one than the crystal and still carry more. H, B, C, N and O were made to travel only as interstitials. This sort missed its lab check, of activation energies in metals. Differences between guests in one metal were off by 0.41 eV, or 148% of their measured size. Differences between metals' self-diffusion were off by 0.50 eV, or 54% of their measured size. Most guests' measurements are of the triple product, which includes segregation, and were compared with the route's top over the guest in the perfect crystal. The median of three of our higher-energy boundaries stood for a polycrystal. Each was taken in its easiest direction, though a real polycrystal needs the harder ones too."], "members": [{"member": "Σ11 (113)[1-10] symmetric tilt boundary", "r²SCAN": -1.29, "PBEsol": -1.42, "RPBE": -1.21}, {"member": "Σ5 (210)[001] symmetric tilt boundary", "r²SCAN": -1.64, "PBEsol": -1.83, "RPBE": -1.57}, {"member": "Σ5 (310)[001] symmetric tilt boundary", "note": "For Au as an interstitial, or on a site beside an interstitial Rh atom, at the boundary: its highest hop along [001] moves 7 atoms at once, by 9.3 Å in all, in a cell only 9.7 Å wide, so its barrier may depend on that width.", "r²SCAN": -2.11, "PBEsol": -2.44, "RPBE": -2.01}], "agreement": {"margin": 0.05, "all methods": {"on_each_member's_sign": {"agree": 3, "disagree": 0}, "on_each_pair's_order": {"agree": 3, "disagree": 0}}, "PBEsol against r²SCAN": {"on_each_member's_sign": {"agree": 3, "disagree": 0}, "on_each_pair's_order": {"agree": 3, "disagree": 0}, "mean_difference": -0.217, "mean_absolute_difference_as_percent_of_the_mean_size": 12.9, "mean_absolute_difference_in_changes_between_members_as_percent_of_their_mean_size": 24.4}, "RPBE against r²SCAN": {"on_each_member's_sign": {"agree": 3, "disagree": 0}, "on_each_pair's_order": {"agree": 3, "disagree": 0}, "mean_difference": 0.0833, "mean_absolute_difference_as_percent_of_the_mean_size": 5.0, "mean_absolute_difference_in_changes_between_members_as_percent_of_their_mean_size": 3.7}}}]}